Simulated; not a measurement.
{"material": "P-3m1 TiTe₂(0001) on P-3m1 CaMg₂N₂(0001)", "family": "metals on semiconductors and insulators", "design": {"substrate": "CaMg2N2", "film": "TiTe2", "fit": 1}, "method": "One abrupt interface between two stoichiometric slabs in vacuum, at 0 K, with the film strained to the substrate. Indices are on the axes of each space group's standard setting. Each crystal was relaxed beforehand in r²SCAN+rVV10 in VASP. The learned potential PET-MAD ranked its faces and endings, and with D3 chose the arrangement, and but for magnetic metals and some other magnets set the film's thinning and inner displacements and each slab's far face, which DFT holds as they are. r²SCAN+rVV10 in our DFT code (PAW, 480 eV, dipole correction) relaxed up to 6 Å on each side of the interface, and the same atoms of each slab alone, for up to three pairs of endings. The values are those of the pair with the highest work of separation less the cost of its two cuts, which is the potential's less what the bare slabs gain in DFT. Band edges are those of the unstrained bulk crystals in HSE06, plus any spin–orbit shift from r²SCAN in VASP, lined up by the atoms' potentials in each slab's middle, and followed to the interface along any field there.", "check_against_measurements": {"summary": "The barriers were compared with published measurements on 249 pairs, whatever face was measured and with a pair's two barriers related by its measured gap, and were 0.45 eV off for electrons and 0.53 for holes (root mean square), with the largest misses on wide gaps. Their differences between two substrates under one metal beat predicting none, though for electrons only narrowly without the gaps of over 5 eV, but those between two metals on one substrate didn't: they were 0.44 eV off against 0.38, though 70% of those measured at 0.2 eV or more had the right sign. The works were compared with those of 62 pairs, mostly from liquid drops on ceramics or glass and then raised by 28% (the median by which the solid metals' calculated surface energies exceed their liquids' measured surface tensions), and were 0.76 J/m² too high on average, most of all on nitrides, SiC and diamond, and their differences were worse than predicting none (1.04 against 0.54 J/m²). The dipole is unchecked. Where two metals' barriers were calculated to differ by 0.65 eV or more, the measured difference was typically a third of that, so a ranking of metals is the calculation's, and may not hold in real contacts. The 25 electron barriers that were calculated at 0.6 eV or less, with 1.5 eV or more for holes, were 0.5 eV too low on average. About a fifth of the library was added after this comparison: most of its magnets, ordered alloys and semimetals, every crystal of over 24 atoms, and those with Pr, Nd or a noble gas. Eleven electron barriers with those metals, seven of them Cr's, were then 0.77 eV off, or 0.43 without Cr on BN, which was 2.2 eV too low. Three more were stopped unfinished.", "properties": {"electron barrier": {"bar": "missed, with an error in a change of substrate of 0.63 eV, against a bar of 0.40 and 1.31 for predicting no change", "least_change_taken_as_resolved": "0.65 eV"}, "hole barrier": {"bar": "missed, with an error in a change of substrate of 0.80 eV, against a bar of 0.40 and 1.71 for predicting no change", "least_change_taken_as_resolved": "0.8 eV"}}, "failed": {"a barrier's change between two metals on one substrate": "an error of 0.44 eV, against a bar of 0.40 and 0.38 for predicting no change", "work of separation": "an error in a change of 1.04 J/m², against a bar of 0.45 and 0.54 for predicting no change"}}, "known_limit": "Against measurements of liquid metals on crystals with a gap, this method's works of separation did worse than predicting no change. They are those of ideal, clean faces, and can be many times the measured ones, above all on diamond, SiC and nitrides.", "warnings": ["Nothing tests how far the two crystals would react in time, or whether this interface could be grown. Other faces, endings or oxygen contents can give very different values."], "caution": "Some of these results are doubtful; see the notes after them.", "substrate": {"formula": "CaMg2N2", "space_group": "P-3m1", "lattice_lengths_A": [3.523, 3.523, 6.041], "face": "(0001)", "cells_in_the_ending": 1, "outer_planes_before_relaxing": "Mg, N at 0.6 Å, Ca at 2.2 Å", "on_the_relaxed_bare_face": "each element's outermost atom lies at a depth of 0.0 Å for Mg, 0.6 Å for N and 2.2 Å for Ca", "hse06_gap_eV": 3.31, "r2scan_rvv10_gap_without_spin_orbit_coupling_eV": 2.78, "spin_orbit_coupling_included": false, "bare_ionisation_energy_eV": 3.78, "bare_electron_affinity_eV": 0.47}, "film": {"formula": "TiTe2", "space_group": "P-3m1", "lattice_lengths_A": [3.782, 3.782, 6.66], "face": "(0001)", "cells_in_the_ending": 1, "outer_planes_before_relaxing": "Te, Ti at 1.7 Å", "on_the_relaxed_bare_face": "each element's outermost atom lies at a depth of 0.0 Å for Te and 1.8 Å for Ti", "note": "The lattice lengths are the unstrained crystal's, and the bare levels the strained film's.", "bare_work_function_eV": 4.9}, "fit": "12 cells of TiTe₂(0001) on 13 of CaMg₂N₂(0001), with [01-10] along [7-5-20], in 139.7 Å² and 267 atoms; the film is strained by −3.0% and −3.0% in the plane and +3.7% along its normal", "values": {"electron_barrier_eV": 2.84, "hole_barrier_eV": 0.47, "work_of_separation_J_per_m2": 0.6, "shortest_distance_across_A": 2.95, "interface_dipole_eV": 1.59}, "standard_errors": {"electron_barrier_eV": 0.2, "hole_barrier_eV": 0.2, "interface_dipole_eV": 0.2}, "definitions": {"electron_barrier_eV": "The substrate's conduction edge less the Fermi level.", "hole_barrier_eV": "The Fermi level less the substrate's valence edge.", "work_of_separation_J_per_m2": "The energy to part the interface into two relaxed slabs, with the film still strained.", "shortest_distance_across_A": "The shortest distance between an atom of the substrate and one of the film.", "interface_dipole_eV": "How far joining raises the film's levels against the substrate's, from where a common vacuum level puts them.", "standard_errors": "Rough allowances for tied endings, a field in a slab, charge in r²SCAN's bands or a semimetal's gap on the k-mesh. They aren't statistical, and leave out the method's own error."}, "search": ["the learned potential PET-MAD, with D3's dispersion, relaxed 32 placings, and has a work of separation of 0.90 J/m² for this one", "CaMg₂N₂ ends, before relaxing and in one cell of its face, in Mg, N at 0.6 Å, Ca at 2.2 Å", "TiTe₂ ends, before relaxing and in one cell of its face, in Te, Ti at 1.7 Å"], "other_endings": [], "bonding": "shortest distance across 2.95 Å (Te–Mg, the film's atom first); contacts within 1.17 times their covalent radii and 0.7 Å of both atoms' shortest: Te–Mg 5.7 per nm² at 2.95–3.23 Å", "structure": {"cell_A": [[-3.523, 12.205, 0.0], [-8.808, -9.153, 0.0], [0.0, 0.0, 43.2]], "symbols": "Mg N Ca N Mg Mg N Ca N Mg Mg N Ca N Mg Mg N Ca N Mg Mg N Ca N Mg Mg N Ca N Mg Mg N Ca N Mg Mg N Ca N Mg Mg N Ca N Mg Mg N Ca N Mg Mg N Ca N Mg Mg N Ca N Mg Mg N Ca N Mg Mg N Ca N Mg Mg N Ca N Mg Mg N Ca N Mg Mg N Ca N Mg Mg N Ca N Mg Mg N Ca N Mg Mg N Ca N Mg Mg N Ca N Mg Mg N Ca N Mg Mg N Ca N Mg Mg N Ca N Mg Mg N Ca N Mg Mg N Ca N Mg Mg N Ca N Mg Mg N Ca N Mg Mg N Ca N Mg Mg N Ca N Mg Mg N Ca N Mg Mg N Ca N Mg Mg N Ca N Mg Mg N Ca N Mg Mg N Ca N Mg Mg N Ca N Mg Mg N Ca N Mg Mg N Ca N Mg Mg N Ca N Mg Te Ti Te Te Ti Te Te Ti Te Te Ti Te Te Ti Te Te Ti Te Te Ti Te Te Ti Te Te Ti Te Te Ti Te Te Ti Te Te Ti Te Te Ti Te Te Ti Te Te Ti Te Te Ti Te Te Ti Te Te Ti Te Te Ti Te Te Ti Te Te Ti Te Te Ti Te Te Ti Te Te Ti Te", "substrate_atoms": 195, "positions_from_the_learned_potential_A": [[-5.28, -5.08, 6.78], [-7.05, -4.07, 7.38], [-7.04, -6.1, 8.98], [-5.28, -5.09, 10.6], [-7.05, -4.07, 11.15], [-5.28, -5.09, 12.84], [-7.05, -4.07, 13.4], [-7.05, -6.1, 15.01], [-5.28, -5.09, 16.63], [-7.05, -4.07, 17.19], [-5.29, -5.09, 18.9], [-7.05, -4.07, 19.39], [-7.05, -6.11, 21.08], [-5.3, -5.11, 22.58], [-7.05, -4.1, 23.28], [-7.05, -2.03, 6.78], [-8.81, -1.02, 7.38], [-8.8, -3.05, 8.98], [-7.05, -2.03, 10.6], [-8.81, -1.02, 11.15], [-7.05, -2.03, 12.84], [-8.81, -1.02, 13.4], [-8.81, -3.05, 15.01], [-7.05, -2.03, 16.63], [-8.81, -1.02, 17.19], [-7.05, -2.03, 18.89], [-8.81, -1.02, 19.39], [-8.81, -3.05, 21.08], [-7.05, -2.05, 22.59], [-8.81, -1.01, 23.28], [-8.81, 1.02, 6.78], [-10.57, 2.04, 7.38], [-10.56, 0.0, 8.98], [-8.81, 1.02, 10.6], [-10.57, 2.03, 11.15], [-8.81, 1.02, 12.84], [-10.57, 2.03, 13.4], [-10.57, 0.0, 15.01], [-8.81, 1.02, 16.63], [-10.57, 2.03, 17.19], [-8.81, 1.02, 18.9], [-10.57, 2.03, 19.39], [-10.57, 0.01, 21.08], [-8.79, 1.02, 22.58], [-10.57, 2.03, 23.3], [-3.52, -2.03, 6.78], [-5.28, -1.02, 7.38], [-5.28, -3.05, 8.98], [-3.52, -2.03, 10.6], [-5.28, -1.02, 11.15], [-3.52, -2.03, 12.84], [-5.28, -1.02, 13.4], [-5.28, -3.05, 15.01], [-3.52, -2.03, 16.63], [-5.28, -1.02, 17.19], [-3.53, -2.03, 18.9], [-5.29, -1.02, 19.39], [-5.29, -3.06, 21.08], [-3.53, -2.05, 22.58], [-5.28, -1.03, 23.29], [-5.28, 1.02, 6.78], [-7.05, 2.04, 7.38], [-7.04, 0.0, 8.98], [-5.28, 1.02, 10.6], [-7.05, 2.03, 11.15], [-5.28, 1.02, 12.84], [-7.05, 2.03, 13.4], [-7.05, 0.0, 15.01], [-5.28, 1.02, 16.63], [-7.05, 2.03, 17.19], [-5.28, 1.02, 18.9], [-7.05, 2.03, 19.39], [-7.04, 0.0, 21.08], [-5.26, 1.01, 22.59], [-7.02, 2.04, 23.28], [-7.05, 4.07, 6.78], [-8.81, 5.09, 7.38], [-8.8, 3.06, 8.98], [-7.05, 4.07, 10.6], [-8.81, 5.09, 11.15], [-7.05, 4.07, 12.84], [-8.81, 5.09, 13.4], [-8.81, 3.05, 15.01], [-7.05, 4.07, 16.63], [-8.81, 5.09, 17.19], [-7.04, 4.07, 18.9], [-8.81, 5.08, 19.39], [-8.8, 3.05, 21.08], [-7.03, 4.06, 22.58], [-8.8, 5.06, 23.28], [-1.76, 1.02, 6.78], [-3.52, 2.04, 7.38], [-3.52, 0.0, 8.98], [-1.76, 1.02, 10.6], [-3.52, 2.03, 11.15], [-1.76, 1.02, 12.84], [-3.52, 2.03, 13.4], [-3.52, 0.0, 15.01], [-1.76, 1.02, 16.63], [-3.52, 2.03, 17.19], [-1.76, 1.02, 18.9], [-3.52, 2.03, 19.39], [-3.52, 0.0, 21.09], [-1.76, 1.01, 22.6], [-3.5, 2.05, 23.3], [-3.52, 4.07, 6.78], [-5.28, 5.09, 7.38], [-5.28, 3.06, 8.98], [-3.52, 4.07, 10.6], [-5.28, 5.09, 11.15], [-3.52, 4.07, 12.84], [-5.28, 5.09, 13.4], [-5.28, 3.05, 15.01], [-3.52, 4.07, 16.63], [-5.28, 5.09, 17.19], [-3.52, 4.07, 18.9], [-5.28, 5.09, 19.39], [-5.27, 3.05, 21.08], [-3.52, 4.08, 22.58], [-5.28, 5.09, 23.27], [-5.28, 7.12, 6.78], [-7.05, 8.14, 7.38], [-7.04, 6.11, 8.98], [-5.28, 7.12, 10.6], [-7.05, 8.14, 11.15], [-5.28, 7.12, 12.84], [-7.05, 8.14, 13.4], [-7.05, 6.1, 15.01], [-5.28, 7.12, 16.63], [-7.05, 8.14, 17.19], [-5.29, 7.12, 18.9], [-7.05, 8.14, 19.39], [-7.05, 6.1, 21.08], [-5.29, 7.12, 22.58], [-7.06, 8.12, 23.28], [-10.57, 4.07, 6.78], [-8.81, -7.12, 7.38], [-12.32, 3.06, 8.98], [-10.57, 4.07, 10.6], [-8.81, -7.12, 11.15], [-10.57, 4.07, 12.84], [-8.81, -7.12, 13.4], [0.0, 0.0, 15.01], [-10.57, 4.07, 16.63], [-8.81, -7.12, 17.19], [-10.57, 4.07, 18.9], [-8.81, -7.12, 19.39], [-0.0, -0.0, 21.09], [-10.56, 4.06, 22.59], [-8.8, -7.14, 23.3], [-8.81, -5.08, 6.78], [-1.76, 5.09, 7.38], [-1.75, 3.06, 8.98], [-8.81, -5.09, 10.6], [-1.76, 5.09, 11.15], [-8.81, -5.09, 12.84], [-1.76, 5.09, 13.4], [-1.76, 3.05, 15.01], [-8.81, -5.09, 16.63], [-1.76, 5.09, 17.19], [-8.81, -5.09, 18.9], [-1.76, 5.09, 19.39], [-1.76, 3.05, 21.09], [-8.82, -5.09, 22.59], [-1.77, 5.1, 23.29], [-10.57, -2.03, 6.78], [-3.52, 8.14, 7.38], [-3.52, 6.11, 8.98], [-10.57, -2.03, 10.6], [-3.52, 8.14, 11.15], [-10.57, -2.03, 12.84], [-3.52, 8.14, 13.4], [-3.52, 6.1, 15.01], [-10.57, -2.03, 16.63], [-3.52, 8.14, 17.19], [-10.57, -2.03, 18.89], [-3.52, 8.14, 19.39], [-3.53, 6.11, 21.08], [-10.57, -2.01, 22.59], [-3.55, 8.15, 23.28], [-3.52, 10.17, 6.78], [-1.76, -1.02, 7.38], [-5.28, 9.16, 8.98], [-3.52, 10.17, 10.6], [-1.76, -1.02, 11.15], [-3.52, 10.17, 12.84], [-1.76, -1.02, 13.4], [-5.28, 9.15, 15.01], [-3.52, 10.17, 16.63], [-1.76, -1.02, 17.19], [-3.52, 10.17, 18.9], [-1.76, -1.02, 19.39], [-5.29, 9.16, 21.08], [-3.52, 10.18, 22.6], [-1.78, -1.01, 23.3], [-8.31, -3.33, 36.42], [-8.9, -1.3, 34.65], [-6.84, -1.8, 32.89], [-8.31, -3.32, 29.59], [-8.9, -1.31, 27.82], [-6.83, -1.8, 26.09], [-3.9, 1.25, 36.42], [-4.49, 3.27, 34.65], [-2.43, 2.77, 32.89], [-3.91, 1.23, 29.63], [-4.51, 3.26, 27.91], [-2.47, 2.76, 26.12], [-9.19, -6.89, 36.42], [-9.78, -4.86, 34.65], [-7.72, -5.36, 32.89], [-9.2, -6.89, 29.64], [-9.78, -4.89, 27.87], [-7.72, -5.36, 26.11], [-5.66, -5.87, 36.42], [-6.25, -3.85, 34.65], [-4.2, -4.35, 32.89], [-5.68, -5.86, 29.64], [-6.25, -3.83, 27.87], [-7.7, 7.86, 26.16], [-4.78, -2.31, 36.42], [-5.37, -0.29, 34.65], [-3.32, -0.79, 32.89], [-4.79, -2.3, 29.61], [-5.37, -0.28, 27.85], [-3.3, -0.79, 26.1], [-1.26, -1.3, 36.42], [-1.85, 0.73, 34.65], [-8.6, -8.92, 32.89], [-1.25, -1.29, 29.63], [-1.85, 0.73, 27.89], [-8.61, -8.91, 26.1], [-10.07, 2.77, 36.42], [-7.13, -7.41, 34.65], [-8.6, 4.3, 32.89], [-10.08, 2.78, 29.63], [-7.15, -7.39, 27.89], [-8.61, 4.33, 26.16], [-5.66, 7.35, 36.42], [-2.73, -2.83, 34.65], [-4.2, 8.88, 32.89], [-5.66, 7.36, 29.65], [-2.71, -2.81, 27.9], [-4.19, 8.85, 26.14], [-10.95, -0.79, 36.42], [-11.54, 1.24, 34.65], [-9.48, 0.74, 32.89], [-10.93, -0.79, 29.61], [-11.54, 1.25, 27.87], [-9.51, 0.75, 26.09], [-7.43, 0.23, 36.42], [-8.01, 2.26, 34.65], [-5.96, 1.76, 32.89], [-7.44, 0.22, 29.59], [-8.05, 2.26, 27.88], [-5.99, 1.77, 26.13], [-6.55, 3.79, 36.42], [-7.13, 5.82, 34.65], [-5.08, 5.32, 32.89], [-6.57, 3.77, 29.64], [-7.14, 5.83, 27.94], [-5.1, 5.31, 26.18], [-3.02, 4.81, 36.42], [-3.61, 6.83, 34.65], [-10.36, -2.82, 32.89], [-3.02, 4.79, 29.64], [-3.6, 6.82, 27.91], [-10.39, -2.86, 26.11]], "relaxed_positions_A": [[-5.28, -5.08, 6.78], [-7.05, -4.07, 7.38], [-7.04, -6.1, 8.98], [-5.28, -5.09, 10.6], [-7.05, -4.07, 11.15], [-5.28, -5.09, 12.84], [-7.05, -4.07, 13.4], [-7.05, -6.1, 15.01], [-5.28, -5.09, 16.63], [-7.05, -4.07, 17.19], [-5.29, -5.09, 18.89], [-7.05, -4.07, 19.43], [-7.05, -6.11, 21.08], [-5.3, -5.1, 22.6], [-7.06, -4.09, 23.29], [-7.05, -2.03, 6.78], [-8.81, -1.02, 7.38], [-8.8, -3.05, 8.98], [-7.05, -2.03, 10.6], [-8.81, -1.02, 11.15], [-7.05, -2.03, 12.84], [-8.81, -1.02, 13.4], [-8.81, -3.05, 15.01], [-7.05, -2.03, 16.63], [-8.81, -1.02, 17.19], [-7.05, -2.04, 18.89], [-8.81, -1.02, 19.43], [-8.81, -3.05, 21.08], [-7.05, -2.04, 22.6], [-8.81, -1.01, 23.28], [-8.81, 1.02, 6.78], [-10.57, 2.04, 7.38], [-10.56, 0.0, 8.98], [-8.81, 1.02, 10.6], [-10.57, 2.03, 11.15], [-8.81, 1.02, 12.84], [-10.57, 2.03, 13.4], [-10.57, 0.0, 15.01], [-8.81, 1.02, 16.63], [-10.57, 2.03, 17.19], [-8.81, 1.02, 18.89], [-10.57, 2.03, 19.43], [-10.58, 0.01, 21.08], [-8.79, 1.02, 22.6], [-10.57, 2.04, 23.3], [-3.52, -2.03, 6.78], [-5.28, -1.02, 7.38], [-5.28, -3.05, 8.98], [-3.52, -2.03, 10.6], [-5.28, -1.02, 11.15], [-3.52, -2.03, 12.84], [-5.28, -1.02, 13.4], [-5.28, -3.05, 15.01], [-3.52, -2.03, 16.63], [-5.28, -1.02, 17.19], [-3.52, -2.03, 18.89], [-5.29, -1.02, 19.43], [-5.29, -3.06, 21.08], [-3.53, -2.05, 22.6], [-5.28, -1.02, 23.29], [-5.28, 1.02, 6.78], [-7.05, 2.04, 7.38], [-7.04, 0.0, 8.98], [-5.28, 1.02, 10.6], [-7.05, 2.03, 11.15], [-5.28, 1.02, 12.84], [-7.05, 2.03, 13.4], [-7.05, 0.0, 15.01], [-5.28, 1.02, 16.63], [-7.05, 2.03, 17.19], [-5.28, 1.02, 18.89], [-7.04, 2.03, 19.43], [-7.04, 0.0, 21.08], [-5.26, 1.01, 22.6], [-7.02, 2.04, 23.3], [-7.05, 4.07, 6.78], [-8.81, 5.09, 7.38], [-8.8, 3.06, 8.98], [-7.05, 4.07, 10.6], [-8.81, 5.09, 11.15], [-7.05, 4.07, 12.84], [-8.81, 5.09, 13.4], [-8.81, 3.05, 15.01], [-7.05, 4.07, 16.63], [-8.81, 5.09, 17.19], [-7.04, 4.07, 18.89], [-8.81, 5.08, 19.43], [-8.8, 3.05, 21.08], [-7.03, 4.06, 22.59], [-8.81, 5.07, 23.3], [-1.76, 1.02, 6.78], [-3.52, 2.04, 7.38], [-3.52, 0.0, 8.98], [-1.76, 1.02, 10.6], [-3.52, 2.03, 11.15], [-1.76, 1.02, 12.84], [-3.52, 2.03, 13.4], [-3.52, 0.0, 15.01], [-1.76, 1.02, 16.63], [-3.52, 2.03, 17.19], [-1.76, 1.02, 18.89], [-3.52, 2.04, 19.42], [-3.52, 0.0, 21.08], [-1.76, 1.01, 22.6], [-3.5, 2.04, 23.3], [-3.52, 4.07, 6.78], [-5.28, 5.09, 7.38], [-5.28, 3.06, 8.98], [-3.52, 4.07, 10.6], [-5.28, 5.09, 11.15], [-3.52, 4.07, 12.84], [-5.28, 5.09, 13.4], [-5.28, 3.05, 15.01], [-3.52, 4.07, 16.63], [-5.28, 5.09, 17.19], [-3.52, 4.07, 18.89], [-5.28, 5.09, 19.43], [-5.27, 3.05, 21.08], [-3.52, 4.08, 22.6], [-5.28, 5.09, 23.29], [-5.28, 7.12, 6.78], [-7.05, 8.14, 7.38], [-7.04, 6.11, 8.98], [-5.28, 7.12, 10.6], [-7.05, 8.14, 11.15], [-5.28, 7.12, 12.84], [-7.05, 8.14, 13.4], [-7.05, 6.1, 15.01], [-5.28, 7.12, 16.63], [-7.05, 8.14, 17.19], [-5.29, 7.12, 18.89], [-7.05, 8.14, 19.43], [-7.05, 6.1, 21.08], [-5.29, 7.13, 22.59], [-7.06, 8.13, 23.3], [-10.57, 4.07, 6.78], [-8.81, -7.12, 7.38], [-12.32, 3.06, 8.98], [-10.57, 4.07, 10.6], [-8.81, -7.12, 11.15], [-10.57, 4.07, 12.84], [-8.81, -7.12, 13.4], [0.0, 0.0, 15.01], [-10.57, 4.07, 16.63], [-8.81, -7.12, 17.19], [-10.57, 4.07, 18.89], [-8.81, -7.12, 19.42], [-0.0, -0.0, 21.08], [-10.57, 4.06, 22.6], [-8.81, -7.13, 23.3], [-8.81, -5.08, 6.78], [-1.76, 5.09, 7.38], [-1.75, 3.06, 8.98], [-8.81, -5.09, 10.6], [-1.76, 5.09, 11.15], [-8.81, -5.09, 12.84], [-1.76, 5.09, 13.4], [-1.76, 3.05, 15.01], [-8.81, -5.09, 16.63], [-1.76, 5.09, 17.19], [-8.81, -5.09, 18.89], [-1.76, 5.09, 19.43], [-1.76, 3.05, 21.08], [-8.82, -5.09, 22.6], [-1.77, 5.1, 23.3], [-10.57, -2.03, 6.78], [-3.52, 8.14, 7.38], [-3.52, 6.11, 8.98], [-10.57, -2.03, 10.6], [-3.52, 8.14, 11.15], [-10.57, -2.03, 12.84], [-3.52, 8.14, 13.4], [-3.52, 6.1, 15.01], [-10.57, -2.03, 16.63], [-3.52, 8.14, 17.19], [-10.57, -2.03, 18.89], [-3.52, 8.14, 19.43], [-3.53, 6.11, 21.08], [-10.58, -2.01, 22.6], [-3.54, 8.16, 23.3], [-3.52, 10.17, 6.78], [-1.76, -1.02, 7.38], [-5.28, 9.16, 8.98], [-3.52, 10.17, 10.6], [-1.76, -1.02, 11.15], [-3.52, 10.17, 12.84], [-1.76, -1.02, 13.4], [-5.28, 9.15, 15.01], [-3.52, 10.17, 16.63], [-1.76, -1.02, 17.19], [-3.53, 10.17, 18.89], [-1.76, -1.02, 19.42], [-5.29, 9.16, 21.08], [-3.53, 10.19, 22.6], [-1.77, -1.01, 23.3], [-8.3, -3.34, 36.53], [-8.89, -1.31, 34.77], [-6.84, -1.81, 33.01], [-8.31, -3.33, 29.67], [-8.9, -1.3, 27.9], [-6.83, -1.8, 26.16], [-3.9, 1.24, 36.53], [-4.49, 3.26, 34.77], [-2.43, 2.77, 33.01], [-3.92, 1.23, 29.7], [-4.51, 3.27, 27.97], [-2.46, 2.75, 26.2], [-9.18, -6.9, 36.53], [-9.77, -4.87, 34.77], [-7.72, -5.37, 33.01], [-9.19, -6.89, 29.71], [-9.78, -4.87, 27.95], [-7.72, -5.37, 26.19], [-5.66, -5.88, 36.53], [-6.25, -3.85, 34.77], [-4.19, -4.35, 33.01], [-5.67, -5.86, 29.7], [-6.25, -3.82, 27.94], [-7.7, 7.86, 26.21], [-4.78, -2.32, 36.53], [-5.37, -0.29, 34.77], [-3.31, -0.79, 33.01], [-4.78, -2.31, 29.68], [-5.38, -0.28, 27.93], [-3.3, -0.78, 26.19], [-1.26, -1.3, 36.53], [-1.85, 0.72, 34.77], [-8.6, -8.93, 33.01], [-1.25, -1.3, 29.71], [-1.85, 0.73, 27.97], [-8.61, -8.92, 26.19], [-10.07, 2.76, 36.53], [-7.13, -7.41, 34.77], [-8.6, 4.29, 33.01], [-10.08, 2.77, 29.7], [-7.15, -7.39, 27.97], [-8.62, 4.32, 26.21], [-5.66, 7.34, 36.53], [-2.73, -2.84, 34.77], [-4.19, 8.87, 33.01], [-5.65, 7.35, 29.7], [-2.72, -2.82, 27.96], [-4.19, 8.86, 26.2], [-10.95, -0.79, 36.53], [-11.53, 1.23, 34.77], [-9.48, 0.73, 33.01], [-10.93, -0.8, 29.68], [-11.54, 1.24, 27.96], [-9.51, 0.75, 26.17], [-7.42, 0.22, 36.53], [-8.01, 2.25, 34.77], [-5.95, 1.75, 33.01], [-7.44, 0.22, 29.66], [-8.05, 2.26, 27.95], [-5.99, 1.77, 26.19], [-6.54, 3.78, 36.53], [-7.13, 5.81, 34.77], [-5.07, 5.31, 33.01], [-6.56, 3.78, 29.7], [-7.14, 5.83, 27.98], [-5.09, 5.3, 26.23], [-3.02, 4.8, 36.53], [-3.61, 6.82, 34.77], [-10.36, -2.83, 33.01], [-3.02, 4.79, 29.7], [-3.6, 6.82, 27.96], [-10.38, -2.86, 26.18]], "largest_force_eV_per_A": 0.011}, "notes_on_the_results": {"warnings": ["The Fermi level has reached r²SCAN's own valence band, whose carriers hold it back, so the barriers are less sure. The edges are read just behind the relaxed atoms."]}, "run_times": ["structure search with the learned potential PET-MAD and D3 (267 atoms): 266 s on 16 vCPUs (AMD EPYC).", "r²SCAN+rVV10 potentials and edges of a bulk crystal in our DFT code (5 atoms): 5 s on 16 vCPUs (AMD EPYC).", "HSE06 band edges of a bulk crystal in our DFT code (5 atoms): 5 s on 16 vCPUs (AMD EPYC).", "r²SCAN+rVV10 relaxation of a slab in our DFT code, 3 runs (72 to 267 atoms): 83 to 1,250 s each on 16 vCPUs (Intel Xeon).", "r²SCAN+rVV10 single point of a slab in our DFT code (267 atoms): 803 s on 60 vCPUs (Intel Xeon).", "r²SCAN+rVV10 single point of a slab in our DFT code, 2 runs (72 to 195 atoms): 142 to 595 s each on 16 vCPUs (AMD EPYC, Intel Xeon)."]}